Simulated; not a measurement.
{"series": "Thermal ALD on Al₃Sc(111) from ScBr3", "what_changes": "the co-reactant", "about": "These values are gathered from the members' own records, and the series may have further members that aren't given here. A pair of members is compared in the methods that have both. The methods disagree on it if two put it in opposite orders, each by more than any stated margin, and it's otherwise too close to tell if one is within that margin. Signs are counted likewise. A percentage is null where the mean size is within the margin. Agreement between methods doesn't show that they're right.", "quantities": [{"quantity": "the width of the film's window of self-limited growth up to 400 °C, in K (25 for each temperature in it)", "methods_and_checks": ["Our own mean-field simulations of thermal ALD on one face of the film, every 25 °C from 50 to 650 °C, with rate constants from plane-wave DFT: rev-vdW-DF2's structures and vibrations, and each functional's single points. Doses are 10 Pa of the precursor for 2 s and 100 Pa of each co-reactant for 10 s. optB88-vdW is close kin to rev-vdW-DF2, and RPBE has no dispersion, which can give a molecule a false barrier to landing. The model has only the film's own surface and buries free carbon only where a quantity says so, so it can miss the decomposition that ends a real window. It assumes that by-products never return, so that an uphill cycle can run, that a dose of Si or B limits itself, and that just one layer of a compound film can react in a cycle, and mixes freely. It also assumes that H and a co-reactant's own species don't crowd the precursor's, though in DFT's layers they do. Many windows rest on that, so a note gives rev-vdW-DF2's value with shared crowding where it differs. Each cycle has its own list of steps, whose choice can change a carbon-bearing precursor's growth hundreds of times, and decide whether there is any. A full layer can jam, since a step's products need their whole size in it, which can give a false lack of growth. Growth can be very sensitive to those sizes: making one residue 7% smaller cut one cycle's a hundredfold, and giving fragments that differ only in H their own sizes, in place of one, moved some onsets by over 200 K, in several functionals alike. Growth counts as the film's where it's near its composition, the precursor doesn't go on depositing with its residues, and no one foreign solid stays favoured, with over one atom a nm² of its foreign elements on the face, through all the doses (in unlimited growth, the precursor's) of the last cycle, or of most of the last ones where they swing. One usually is after some dose, so a real film may be impure. Growth doesn't count as self-limited where a longer dose of the precursor, or of a co-reactant with Al or Zn, was found to raise the deposit steeply, to several layers. All four functionals put every checked deposition from a halide, a carbonyl or RuO4 too far uphill, by about half of its enthalpy's mean size, so a lack of growth, or etching, may be false even where they agree. This model missed our pass mark against published processes (70% of each outcome right, and temperatures within 50 K, better than guessing their median and 75% in order). So did an earlier version, whose cases guided its changes. It ran at its own doses, on flat faces, and is fitted to no case, but wasn't built blind to any. Growth counted, self-limited or not, at any temperature that the paper tried, unless one foreign solid stayed favoured. The figures are rev-vdW-DF2's. Its new cases are too few for a pass. Of 6 processes that grew the metal, it grew it in 3, but all of those are just old cases with one more dose. In 6 that grew an oxide or a nitride, it grew no metal, but nothing else either. For 7 precursors, its temperatures of decomposition were a mean 219 K from the published ones (42% of the absolute temperature; +162 K with its sign), or 120 K (23%; +40 K) if their carbon can become graphite, against 85 K for guessing their median. Many of the published ones are only upper bounds, and one is disputed. On the old cases, which are no test of the changes, it grew the metal in 19 of the 24 that did (RPBE in 4, and rev-vdW-DF2 in 2 if every adsorbate crowds every other), and wrongly in 3 of the 11 that didn't. It was off by 78 K (16%; +58 K) in 18 lowest reported temperatures of growth, against 47 K for guessing, and by 267 K (50%; +255 K) in 8 of decomposition, or 126 K (24%; +37 K) with graphite, against 86 K. Temperatures outside 50 to 650 °C count as those ends, and without graphite 9 of the 15 precursors didn't decompose below 650 °C. Most of the processes that grew the metal burn the ligands of Ru, Rh or Ir, and none confirms the model's growth from a chloride, or of a silicide or an aluminide. The model also missed our pass mark on published processes for Co, Cu, Ni, Pt, W and four nitrides, with no silicide or aluminide among them. They were listed beforehand, but the model was then changed after runs on closely related cycles, and a few weren't calculated. In rev-vdW-DF2 it grew the metal in 13 of 15 that did (7 if every adsorbate crowds every other, and 4 in RPBE), though two of those were only a Cu precursor's own decomposition. The count stayed at 13 until more of nitrogen's steps were added, which made it 14, but that came after these results had been seen, so the gain is no test. It grew the metal in just 2 of 12 more that had been set aside as poorer tests. It grew a conducting nitride in 2 of 10 that did, and only from 450 °C. Of 28 that gave an oxide, another nitride or nothing, it wrongly grew the conductor in 11 (4 with that crowding), and nothing in 14. With O₂ or O₃ as the only co-reactant, all 12 processes of Co, Cu, Ni and W really gave oxides, but it gave the metal in 7. It was off by a mean 122 K (23% of the absolute temperature; +89 K with its sign) in 11 lowest reported temperatures of growth, most of all on the nitrides, against 79 K for guessing their median. In 11 temperatures of decomposition, many only bounds and none on Cu or Ni, it was off by 264 K (51%; +264 K), or 135 K (26%; +84 K) with graphite, against 66 K. Those figures count as 650 °C the 2 that didn't grow below that, and the 7 that didn't decompose (1 with graphite)."], "members": [{"member": "Al(C2H5)3", "note": "In rev-vdW-DF2 ScBr3's dose is over 10,000 times its vapour pressure at 50 to 325 °C, so it would probably just condense there. The model doesn't let it, so any growth there may be false. ", "rev-vdW-DF2": 0.0, "r²SCAN+rVV10": 0.0, "optB88-vdW": 0.0, "RPBE": 0.0}, {"member": "Al(CH3)2Cl and then H2", "note": "In rev-vdW-DF2 ScBr3's dose is over 10,000 times its vapour pressure at 50 to 325 °C, so it would probably just condense there. The model doesn't let it, so any growth there may be false. Up to 400 °C the film is etched as ScCl3 in only some functionals (200 to 400 °C in RPBE), so that may be their error. At 200 °C that gas's vapour pressure is about 1e-9 Pa in rev-vdW-DF2, 1e-12 Pa in r²SCAN+rVV10, 1e-11 Pa in optB88-vdW and 1e4 Pa in RPBE. Near or below the simulated amounts of C*, DFT's layers rebuild the face or react, so their saturation is unsure, and a real face may go on reacting.", "rev-vdW-DF2": 0.0, "r²SCAN+rVV10": 0.0, "optB88-vdW": 0.0, "RPBE": 0.0}, {"member": "Al(CH3)3", "note": "In rev-vdW-DF2 ScBr3's dose is over 10,000 times its vapour pressure at 50 to 325 °C, so it would probably just condense there. The model doesn't let it, so any growth there may be false.", "rev-vdW-DF2": 0.0, "r²SCAN+rVV10": 0.0, "optB88-vdW": 0.0, "RPBE": 0.0}, {"member": "Al(CH3)3 and then H2", "note": "In rev-vdW-DF2 ScBr3's dose is over 10,000 times its vapour pressure at 50 to 325 °C, so it would probably just condense there. The model doesn't let it, so any growth there may be false. Near or below the simulated amounts of C*, DFT's layers rebuild the face or react, so their saturation is unsure, and a real face may go on reacting.", "rev-vdW-DF2": 0.0, "r²SCAN+rVV10": 0.0, "optB88-vdW": 0.0, "RPBE": 0.0}, {"member": "Al(CH3CH(CH2)CH3)3", "note": "In rev-vdW-DF2 ScBr3's dose is over 10,000 times its vapour pressure at 50 to 325 °C, so it would probably just condense there. The model doesn't let it, so any growth there may be false.", "rev-vdW-DF2": 0.0, "r²SCAN+rVV10": 0.0, "optB88-vdW": 0.0, "RPBE": 0.0}, {"member": "Al(N(CH3)2)3 and then H2", "note": "In rev-vdW-DF2 ScBr3's dose is over 10,000 times its vapour pressure at 50 to 325 °C, so it would probably just condense there. The model doesn't let it, so any growth there may be false. Near or below the simulated amounts of C* and N*, DFT's layers rebuild the face or react, so their saturation is unsure, and a real face may go on reacting.", "rev-vdW-DF2": 0.0, "r²SCAN+rVV10": 0.0, "optB88-vdW": 0.0, "RPBE": 0.0}, {"member": "AlCl3 and then H2", "note": "ScCl3 leaves as fast as its vapour pressure in the model allows at 275 to 325 °C in rev-vdW-DF2; 325 to 375 °C in r²SCAN+rVV10; 325 to 375 °C in optB88-vdW. That rate is an upper bound, and the pressure can be several powers of ten off, so any etching, onset or end of growth there is unsure. In rev-vdW-DF2 ScBr3's dose is over 10,000 times its vapour pressure at 50 to 325 °C, so it would probably just condense there. The model doesn't let it, so any growth there may be false. In rev-vdW-DF2 at 325 to 400 °C a dose converts or removes nearly all of the main solid in the one layer within reach, so with a deeper reach it might go on. Near or below the simulated amounts of Cl*, DFT's layers rebuild the face or react, so their saturation is unsure, and a real face may go on reacting.", "rev-vdW-DF2": 0.0, "r²SCAN+rVV10": 0.0, "optB88-vdW": 0.0, "RPBE": 0.0}, {"member": "AlH(CH3)2", "note": "In rev-vdW-DF2 ScBr3's dose is over 10,000 times its vapour pressure at 50 to 325 °C, so it would probably just condense there. The model doesn't let it, so any growth there may be false.", "rev-vdW-DF2": 0.0, "r²SCAN+rVV10": 0.0, "optB88-vdW": 0.0, "RPBE": 0.0}, {"member": "AlH3(N(CH3)3)", "note": "In rev-vdW-DF2 ScBr3's dose is over 10,000 times its vapour pressure at 50 to 325 °C, so it would probably just condense there. The model doesn't let it, so any growth there may be false. Near or below the simulated amounts of N*, DFT's layers rebuild the face or react, so their saturation is unsure, and a real face may go on reacting.", "rev-vdW-DF2": 0.0, "r²SCAN+rVV10": 0.0, "optB88-vdW": 0.0, "RPBE": 0.0}, {"member": "AlI3 and then H2", "note": "ScI3 leaves as fast as its vapour pressure in the model allows at 250 to 300 °C in rev-vdW-DF2; 300 to 350 °C in r²SCAN+rVV10; 300 to 375 °C in optB88-vdW. That rate is an upper bound, and the pressure can be several powers of ten off, so any etching, onset or end of growth there is unsure. In rev-vdW-DF2 ScBr3's dose is over 10,000 times its vapour pressure at 50 to 325 °C, so it would probably just condense there. The model doesn't let it, so any growth there may be false. In rev-vdW-DF2 at 325 to 400 °C a dose converts or removes nearly all of the main solid in the one layer within reach, so with a deeper reach it might go on.", "rev-vdW-DF2": 0.0, "r²SCAN+rVV10": 0.0, "optB88-vdW": 0.0, "RPBE": 0.0}], "agreement": {"margin": 25.0, "all methods but RPBE": {"on_each_member's_sign": {"agree": 0, "disagree": 0, "too_close_to_tell": 10}, "on_each_pair's_order": {"agree": 0, "disagree": 0, "too_close_to_tell": 45}}, "all methods": {"on_each_member's_sign": {"agree": 0, "disagree": 0, "too_close_to_tell": 10}, "on_each_pair's_order": {"agree": 0, "disagree": 0, "too_close_to_tell": 45}}, "r²SCAN+rVV10 against rev-vdW-DF2": {"on_each_member's_sign": {"agree": 0, "disagree": 0, "too_close_to_tell": 10}, "on_each_pair's_order": {"agree": 0, "disagree": 0, "too_close_to_tell": 45}, "mean_difference": 0.0, "mean_absolute_difference_as_percent_of_the_mean_size": null, "mean_absolute_difference_in_changes_between_members_as_percent_of_their_mean_size": null}, "optB88-vdW against rev-vdW-DF2": {"on_each_member's_sign": {"agree": 0, "disagree": 0, "too_close_to_tell": 10}, "on_each_pair's_order": {"agree": 0, "disagree": 0, "too_close_to_tell": 45}, "mean_difference": 0.0, "mean_absolute_difference_as_percent_of_the_mean_size": null, "mean_absolute_difference_in_changes_between_members_as_percent_of_their_mean_size": null}, "RPBE against rev-vdW-DF2": {"on_each_member's_sign": {"agree": 0, "disagree": 0, "too_close_to_tell": 10}, "on_each_pair's_order": {"agree": 0, "disagree": 0, "too_close_to_tell": 45}, "mean_difference": 0.0, "mean_absolute_difference_as_percent_of_the_mean_size": null, "mean_absolute_difference_in_changes_between_members_as_percent_of_their_mean_size": null}}}]}